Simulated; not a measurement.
{"series": "Selective deposition: HfCp(NMe₂)₃ [(cyclopentadienyl)tris(dimethylamido)hafnium] on a layer of PhNMe₂ [N,N-dimethylaniline] on each surface", "what_changes": "the surface", "about": "These values are gathered from the members' own records, and the series may have further members that aren't given here. A pair of members is compared in the methods that have both. The methods disagree on it if two put it in opposite orders, each by more than any stated margin, and it's otherwise too close to tell if one is within that margin. Signs are counted likewise. A percentage is null where the mean size is within the margin. Agreement between methods doesn't show that they're right.", "quantities": [{"quantity": "the whole precursor's adsorption energy on the full layer, in eV", "methods_and_checks": ["Plane-wave PAW DFT on slabs in the DFT code. Learned potentials proposed the structures, r²SCAN+rVV10 converged them, and any other method is a single point on those. Energies have no zero-point terms. Each member has the fastest of its searched reactions, by transition-state theory at 250 °C and 10 Pa, so the sort can change along the series. A product can fall back until its by-product leaves, or until a further step uses it up, which is assumed to take a second. An H atom that splits off an arriving molecule on a metal is assumed not to return. The layer is one packing in a small periodic cell, on an ideal slab, and a missing molecule repeats in every cell. A real layer has a range of gaps, and boundaries and dirt, and can spread aside to make room. A co-reactant can also change it, as by hydrolysing a silane's remaining ligands. So these numbers don't say whether a real film grows. No barrier in a layer has been checked against a measurement. Forty cases on layers were searched again, from another seed and with twice the effort. In r²SCAN+rVV10, 76 bound states moved by 0.06 eV on average (5% of the binding), and three were lower by 0.2 to 0.9 eV. 126 reactions' tops moved by 0.15 eV (13% of their mean distance from the gas's level): 12 were lower by 0.2 to 1.3 eV, and 14 higher by 0.2 to 1.0. So the fastest rate at 250 °C moved over a hundredfold on 17 of 75 faces. Both searches share their potentials and their rules for sites, and can miss the same path. These are calculated steps on ideal slabs, and no forecast of whether or where a film grows, even where the methods agree. A rule that we built on such steps called 22 of 50 published cases of selective deposition rightly (44%), where always saying “no selectivity” gets 25."], "members": [{"member": "bare Ru(0001)", "r²SCAN+rVV10": -0.87, "rev-vdW-DF2": -0.67, "optB88-vdW": -0.95}, {"member": "bare W(110)", "r²SCAN+rVV10": -0.94, "rev-vdW-DF2": -0.81, "optB88-vdW": -1.1}], "agreement": {"margin": 0.1, "all methods": {"on_each_member's_sign": {"agree": 2, "disagree": 0}, "on_each_pair's_order": {"agree": 0, "disagree": 0, "too_close_to_tell": 1}}, "rev-vdW-DF2 against r²SCAN+rVV10": {"on_each_member's_sign": {"agree": 2, "disagree": 0}, "on_each_pair's_order": {"agree": 0, "disagree": 0, "too_close_to_tell": 1}, "mean_difference": 0.165, "mean_absolute_difference_as_percent_of_the_mean_size": 18.2, "mean_absolute_difference_in_changes_between_members_as_percent_of_their_mean_size": null}, "optB88-vdW against r²SCAN+rVV10": {"on_each_member's_sign": {"agree": 2, "disagree": 0}, "on_each_pair's_order": {"agree": 0, "disagree": 0, "too_close_to_tell": 1}, "mean_difference": -0.12, "mean_absolute_difference_as_percent_of_the_mean_size": 13.3, "mean_absolute_difference_in_changes_between_members_as_percent_of_their_mean_size": null}}}, {"quantity": "the energy of the fastest reaction's top on the full layer, from the reactants, in eV", "methods_and_checks": ["Plane-wave PAW DFT on slabs in the DFT code. Learned potentials proposed the structures, r²SCAN+rVV10 converged them, and any other method is a single point on those. Energies have no zero-point terms. Each member has the fastest of its searched reactions, by transition-state theory at 250 °C and 10 Pa, so the sort can change along the series. A product can fall back until its by-product leaves, or until a further step uses it up, which is assumed to take a second. An H atom that splits off an arriving molecule on a metal is assumed not to return. The layer is one packing in a small periodic cell, on an ideal slab, and a missing molecule repeats in every cell. A real layer has a range of gaps, and boundaries and dirt, and can spread aside to make room. A co-reactant can also change it, as by hydrolysing a silane's remaining ligands. So these numbers don't say whether a real film grows. No barrier in a layer has been checked against a measurement. Forty cases on layers were searched again, from another seed and with twice the effort. In r²SCAN+rVV10, 76 bound states moved by 0.06 eV on average (5% of the binding), and three were lower by 0.2 to 0.9 eV. 126 reactions' tops moved by 0.15 eV (13% of their mean distance from the gas's level): 12 were lower by 0.2 to 1.3 eV, and 14 higher by 0.2 to 1.0. So the fastest rate at 250 °C moved over a hundredfold on 17 of 75 faces. Both searches share their potentials and their rules for sites, and can miss the same path. These are calculated steps on ideal slabs, and no forecast of whether or where a film grows, even where the methods agree. A rule that we built on such steps called 22 of 50 published cases of selective deposition rightly (44%), where always saying “no selectivity” gets 25."], "members": [{"member": "bare Ru(0001)", "note": "HfCp(NMe₂)₃ → C₁₁H₂₂HfN₃* + H*, by C–H scission. Its product has a HfC₁₁H₂₂N₃ with no bond to the face or the layer. Whether that would stay wasn't calculated.", "r²SCAN+rVV10": 0.6, "rev-vdW-DF2": 0.77, "optB88-vdW": 0.57}, {"member": "bare W(110)", "note": "HfCp(NMe₂)₃ → C₁₁H₂₂HfN₃* + H*, by C–H scission. Its product has a HfC₁₁H₂₂N₃ with no bond to the face or the layer. Whether that would stay wasn't calculated.", "r²SCAN+rVV10": 0.8, "rev-vdW-DF2": 0.88, "optB88-vdW": 0.65}], "agreement": {"margin": 0.1, "all methods": {"on_each_member's_sign": {"agree": 2, "disagree": 0}, "on_each_pair's_order": {"agree": 0, "disagree": 0, "too_close_to_tell": 1}}, "rev-vdW-DF2 against r²SCAN+rVV10": {"on_each_member's_sign": {"agree": 2, "disagree": 0}, "on_each_pair's_order": {"agree": 1, "disagree": 0}, "mean_difference": 0.125, "mean_absolute_difference_as_percent_of_the_mean_size": 17.9, "mean_absolute_difference_in_changes_between_members_as_percent_of_their_mean_size": 45.0}, "optB88-vdW against r²SCAN+rVV10": {"on_each_member's_sign": {"agree": 2, "disagree": 0}, "on_each_pair's_order": {"agree": 0, "disagree": 0, "too_close_to_tell": 1}, "mean_difference": -0.09, "mean_absolute_difference_as_percent_of_the_mean_size": 12.9, "mean_absolute_difference_in_changes_between_members_as_percent_of_their_mean_size": 60.0}}}, {"quantity": "the whole precursor's adsorption energy on the layer with one molecule missing, in eV", "methods_and_checks": ["Plane-wave PAW DFT on slabs in the DFT code. Learned potentials proposed the structures, r²SCAN+rVV10 converged them, and any other method is a single point on those. Energies have no zero-point terms. Each member has the fastest of its searched reactions, by transition-state theory at 250 °C and 10 Pa, so the sort can change along the series. A product can fall back until its by-product leaves, or until a further step uses it up, which is assumed to take a second. An H atom that splits off an arriving molecule on a metal is assumed not to return. The layer is one packing in a small periodic cell, on an ideal slab, and a missing molecule repeats in every cell. A real layer has a range of gaps, and boundaries and dirt, and can spread aside to make room. A co-reactant can also change it, as by hydrolysing a silane's remaining ligands. So these numbers don't say whether a real film grows. No barrier in a layer has been checked against a measurement. Forty cases on layers were searched again, from another seed and with twice the effort. In r²SCAN+rVV10, 76 bound states moved by 0.06 eV on average (5% of the binding), and three were lower by 0.2 to 0.9 eV. 126 reactions' tops moved by 0.15 eV (13% of their mean distance from the gas's level): 12 were lower by 0.2 to 1.3 eV, and 14 higher by 0.2 to 1.0. So the fastest rate at 250 °C moved over a hundredfold on 17 of 75 faces. Both searches share their potentials and their rules for sites, and can miss the same path. These are calculated steps on ideal slabs, and no forecast of whether or where a film grows, even where the methods agree. A rule that we built on such steps called 22 of 50 published cases of selective deposition rightly (44%), where always saying “no selectivity” gets 25."], "members": [{"member": "bare Ru(0001)", "r²SCAN+rVV10": -1.41, "rev-vdW-DF2": -1.12, "optB88-vdW": -1.43}, {"member": "bare W(110)", "r²SCAN+rVV10": -2.15, "rev-vdW-DF2": -1.78, "optB88-vdW": -1.76}], "agreement": {"margin": 0.1, "all methods": {"on_each_member's_sign": {"agree": 2, "disagree": 0}, "on_each_pair's_order": {"agree": 1, "disagree": 0}}, "rev-vdW-DF2 against r²SCAN+rVV10": {"on_each_member's_sign": {"agree": 2, "disagree": 0}, "on_each_pair's_order": {"agree": 1, "disagree": 0}, "mean_difference": 0.33, "mean_absolute_difference_as_percent_of_the_mean_size": 18.5, "mean_absolute_difference_in_changes_between_members_as_percent_of_their_mean_size": 10.8}, "optB88-vdW against r²SCAN+rVV10": {"on_each_member's_sign": {"agree": 2, "disagree": 0}, "on_each_pair's_order": {"agree": 1, "disagree": 0}, "mean_difference": 0.185, "mean_absolute_difference_as_percent_of_the_mean_size": 11.5, "mean_absolute_difference_in_changes_between_members_as_percent_of_their_mean_size": 55.4}}}, {"quantity": "the energy of the fastest reaction's top on the layer with one molecule missing, from the reactants, in eV", "methods_and_checks": ["Plane-wave PAW DFT on slabs in the DFT code. Learned potentials proposed the structures, r²SCAN+rVV10 converged them, and any other method is a single point on those. Energies have no zero-point terms. Each member has the fastest of its searched reactions, by transition-state theory at 250 °C and 10 Pa, so the sort can change along the series. A product can fall back until its by-product leaves, or until a further step uses it up, which is assumed to take a second. An H atom that splits off an arriving molecule on a metal is assumed not to return. The layer is one packing in a small periodic cell, on an ideal slab, and a missing molecule repeats in every cell. A real layer has a range of gaps, and boundaries and dirt, and can spread aside to make room. A co-reactant can also change it, as by hydrolysing a silane's remaining ligands. So these numbers don't say whether a real film grows. No barrier in a layer has been checked against a measurement. Forty cases on layers were searched again, from another seed and with twice the effort. In r²SCAN+rVV10, 76 bound states moved by 0.06 eV on average (5% of the binding), and three were lower by 0.2 to 0.9 eV. 126 reactions' tops moved by 0.15 eV (13% of their mean distance from the gas's level): 12 were lower by 0.2 to 1.3 eV, and 14 higher by 0.2 to 1.0. So the fastest rate at 250 °C moved over a hundredfold on 17 of 75 faces. Both searches share their potentials and their rules for sites, and can miss the same path. These are calculated steps on ideal slabs, and no forecast of whether or where a film grows, even where the methods agree. A rule that we built on such steps called 22 of 50 published cases of selective deposition rightly (44%), where always saying “no selectivity” gets 25."], "members": [{"member": "bare Ru(0001)", "note": "HfCp(NMe₂)₃ → C₁₁H₂₂HfN₃* + H*, by C–H scission.", "r²SCAN+rVV10": -1.4, "rev-vdW-DF2": -1.03, "optB88-vdW": -1.11}, {"member": "bare W(110)", "note": "HfCp(NMe₂)₃ → C₁₁H₂₂HfN₃* + H*, by C–H scission.", "r²SCAN+rVV10": -1.53, "rev-vdW-DF2": -1.22, "optB88-vdW": -1.31}], "agreement": {"margin": 0.1, "all methods": {"on_each_member's_sign": {"agree": 2, "disagree": 0}, "on_each_pair's_order": {"agree": 1, "disagree": 0}}, "rev-vdW-DF2 against r²SCAN+rVV10": {"on_each_member's_sign": {"agree": 2, "disagree": 0}, "on_each_pair's_order": {"agree": 1, "disagree": 0}, "mean_difference": 0.34, "mean_absolute_difference_as_percent_of_the_mean_size": 23.2, "mean_absolute_difference_in_changes_between_members_as_percent_of_their_mean_size": 46.2}, "optB88-vdW against r²SCAN+rVV10": {"on_each_member's_sign": {"agree": 2, "disagree": 0}, "on_each_pair's_order": {"agree": 1, "disagree": 0}, "mean_difference": 0.255, "mean_absolute_difference_as_percent_of_the_mean_size": 17.4, "mean_absolute_difference_in_changes_between_members_as_percent_of_their_mean_size": 53.8}}}]}